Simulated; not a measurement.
{"series": "Local modes of C_O–Y_Hf(0) across hosts", "what_changes": "the host", "about": "These values are gathered from the members' own records, and the series may have further members that aren't given here. A pair of members is compared in the methods that have both. The methods disagree on it if two put it in opposite orders, each by more than any stated margin, and it's otherwise too close to tell if one is within that margin. Signs are counted likewise. A percentage is null where the mean size is within the margin. Agreement between methods doesn't show that they're right.", "quantities": [{"quantity": "the harmonic wavenumber of the highest local vibrational mode of the defect's light atoms and their neighbours, in cm⁻¹", "methods_and_checks": ["Plane-wave PAW DFT in VASP, by finite displacements, in cells of 64 to 224 sites. Each method relaxes the defect itself, on one fixed lattice. A mode counts as local only outside the host's phonon bands, so a defect with none may still vibrate faster than one whose mode lies in a gap between them. Another method's value is for the mode that is highest in r²SCAN, though it may not be that method's own highest. It's r²SCAN's value times their ratio, which may be from a smaller cell or fewer k-points. A small v is a vacancy. For modes of heavier atoms, r²SCAN passed a check against 45 measured lines in semiconductors, with none in an oxide. It found no mode for one. Its harmonic values of the rest were 2.0% off on average and 9% at worst, and its changes between defects in one host were 8% off, with the right sign in 269 of the 270 that were over 3%. HSE06 was about 2% off, and PBEsol and RPBE 3 to 4% too low."], "members": [{"member": "monoclinic HfO₂", "note": "In r²SCAN it lies 6% above the host's phonon bands. The light atom with the largest share is C (72%), which is nearest to O at 1.48 Å and Hf at 2.15 Å.", "r²SCAN": 873.0, "HSE06": 911.0, "PBEsol": 893.0, "RPBE": 872.0}, {"member": "polar orthorhombic HfO₂", "note": "In r²SCAN it lies 14% above the host's phonon bands. The light atom with the largest share is C (61%), which is nearest to O at 1.46 Å and Hf at 2.20 Å.", "r²SCAN": 893.0, "HSE06": 963.0, "PBEsol": 921.0, "RPBE": 883.0}], "agreement": {"margin": 10.0, "all methods": {"on_each_member's_sign": {"agree": 2, "disagree": 0}, "on_each_pair's_order": {"agree": 1, "disagree": 0}}, "HSE06 against r²SCAN": {"on_each_member's_sign": {"agree": 2, "disagree": 0}, "on_each_pair's_order": {"agree": 1, "disagree": 0}, "mean_difference": 54.0, "mean_absolute_difference_as_percent_of_the_mean_size": 6.1, "mean_absolute_difference_in_changes_between_members_as_percent_of_their_mean_size": 160.0}, "PBEsol against r²SCAN": {"on_each_member's_sign": {"agree": 2, "disagree": 0}, "on_each_pair's_order": {"agree": 1, "disagree": 0}, "mean_difference": 24.0, "mean_absolute_difference_as_percent_of_the_mean_size": 2.7, "mean_absolute_difference_in_changes_between_members_as_percent_of_their_mean_size": 40.0}, "RPBE against r²SCAN": {"on_each_member's_sign": {"agree": 2, "disagree": 0}, "on_each_pair's_order": {"agree": 1, "disagree": 0}, "mean_difference": -5.5, "mean_absolute_difference_as_percent_of_the_mean_size": 0.6, "mean_absolute_difference_in_changes_between_members_as_percent_of_their_mean_size": 45.0}}}]}